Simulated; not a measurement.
{"property": "how strain changes a point defect's energies", "host": "SiGe ordered as zinc blende", "formula": "SiGe", "defect": "an interstitial O", "symbol": "O_i", "method": "Plane-wave PAW DFT, in a supercell of 256 sites with one k-point away from Γ, Gaussian smearing of 0.01 eV and no symmetry, at 0 K and without vibrations, dispersion or spin–orbit coupling. Each charge starts from its own lowest site, structure and spin, which a search of many sites, rebonded shapes and random moves had found in r²SCAN and HSE06, without strain and with an older build. HSE06 relaxed the atoms to 0.005 eV/Å without strain, and to 0.01 at each strain of the series. DD-r²SCAN and r²SCAN each moved the atoms again, without strain. Each method has its own lattice and elastic constants, and its cutoff's middle is 510 eV in HSE06, 570 eV in DD-r²SCAN and 570 eV in r²SCAN. DD-r²SCAN is a dielectric-dependent global hybrid on r²SCAN, whose 7.7% of exact exchange is the inverse of r²SCAN's optical permittivity. G₀W₀ gives only the slope of the host's gap, on r²SCAN's orbitals and lattice and among 6×6×6 k-points. Each relaxed cell was searched for lower electronic states. A strained one starts from the unstrained structure and magnetic order, so another form may come lower under strain. Dipoles come from the stress less the perfect supercell's, averaged over the defect's own symmetry.", "known_error": "Against measurements, and as a share of their mean size, HSE06 missed the volumes of 12 dopants in Si, Ge, GaAs and diamond by 20% on average, the pressure shifts of 16 levels in Si, Ge, GaAs and InP by 19%, and the traceless dipoles of 6 defects in Si and diamond by 26%, with every clear sign right. Most of those levels' shifts are largely the band's own. No other host was checked, and so no oxide or nitride.", "definitions": "Strain and stress are positive in tension. The conventional cell's a lies along x and its b in the plane of x and y, and tensors are listed as xx, yy, zz, yz, xz and xy. The elastic dipole is minus the formation energy's slope in the strain, with the atoms' chemical potentials fixed. The relaxation volume is that energy's slope in the pressure, where 1 Å³ is 6.24 meV/GPa. It's the crystal's change of volume at a fixed number of sites. An atom's listed neighbours are only its nearest, and may leave out bonds that are over about a tenth longer. Under biaxial strain the crystal is a film on the named plane with a free face, and under uniaxial stress a bar along the named direction with free sides, both by linear elasticity. Slopes are for the printed orientation under each equivalent plane or direction. The series takes at each sign the one that lowers the energy most, as if the defect could turn.", "notes": [], "host_crystal": {"space_group": "F-43m", "a_b_c_Å": {"HSE06": [5.551, 5.551, 5.551], "DD-r²SCAN": [5.538, 5.538, 5.538], "r²SCAN": [5.547, 5.547, 5.547]}, "volume_per_atom_Å3": {"HSE06": 21.38, "DD-r²SCAN": 21.24, "r²SCAN": 21.33}, "bulk_modulus_GPa": {"HSE06": 85, "DD-r²SCAN": 87, "r²SCAN": 84}, "elastic_constants_in_HSE06_GPa": {"C11": 150, "C12": 53, "C44": 76}, "band_gap_eV": {"HSE06": 1.1, "DD-r²SCAN": 1.08, "r²SCAN": 0.77}, "gap_under_pressure_meV_per_GPa": {"HSE06": -17.4, "DD-r²SCAN": -16.5, "r²SCAN": -17.6, "G₀W₀": -11.4}}, "states": [{"charge": 0, "net_spin_μB": 0, "structure_in_HSE06": {"point_group_within_0.04_Å": "m", "in_words": "One O lies between the sites, with 1 Si at 1.60 Å and 1 Ge at 1.77 Å. The host's other largest moves are Ge by 0.51 Å and Si by 0.37 Å.", "nearest_atoms_Å": ["O 0.00 0.00 0.00", "Si 1.21 -0.74 0.74", "Ge -0.65 1.17 -1.17"]}, "Bader_charges_and_volumes_in_HSE06": "O -1.56 e and 15.9 Å³; the perfect host's Ge -0.29 e and 23.2 Å³; the perfect host's Si +0.29 e and 19.5 Å³", "elastic_dipole_eV": {"HSE06": [6.7, 7.1, 7.1, -4.7, 4.3, -4.3], "DD-r²SCAN": [6.7, 7.1, 7.1, -4.9, 4.4, -4.4], "r²SCAN": [6.5, 6.9, 6.9, -4.7, 4.3, -4.3]}, "relaxation_volume_Å3": {"HSE06": 13.1, "DD-r²SCAN": 12.9, "r²SCAN": 12.9}, "slopes_of_the_formation_energy": {"meV_per_%_of_biaxial_strain": {"(0 0 1), (0 1 0)": {"HSE06": -88, "DD-r²SCAN": -88, "r²SCAN": -86}, "(1 0 0)": {"HSE06": -94, "DD-r²SCAN": -95, "r²SCAN": -93}}, "meV_per_%_of_strain_under_uniaxial_stress": {"[1 1 0], [1 0 -1]": {"HSE06": 2, "DD-r²SCAN": 3, "r²SCAN": 3}, "[1 -1 0], [1 0 1]": {"HSE06": -87, "DD-r²SCAN": -88, "r²SCAN": -86}, "[0 1 1]": {"HSE06": 4, "DD-r²SCAN": 4, "r²SCAN": 4}, "[0 1 -1]": {"HSE06": -94, "DD-r²SCAN": -96, "r²SCAN": -94}}}}], "agreement_of_the_methods": "Each of the defect's volumes and slopes has 3 methods. Of the 5 that aren't close to zero, they agree on every sign, and their range is a median 2% of the largest size.", "series_in_HSE06": {"hydrostatic_pressure": {"volume_change_%": [-1.5, 0.0, 1.5], "pressure_GPa": [1.32, 0.0, -1.23], "band_gap_eV": [1.074, 1.096, 1.118], "charge_0": {"change_in_formation_energy_meV": [106, 0, -104], "mean_distance_from_O_to_its_1_nearest_Si_Å": [1.601, 1.601, 1.6]}}, "biaxial_strain_on_(0 0 1)_unless_another_is_named": {"strain_%": [-2.0, -1.0, 0.0, 1.0, 2.0], "stress_GPa": [-3.53, -1.71, 0.0, 1.6, 3.09], "volume_change_per_unit_strain": 1.29, "band_gap_eV": [0.855, 0.978, 1.096, 0.923, 0.756], "charge_0": {"plane": ["(0 0 1)", "(0 0 1)", null, "(1 0 0)", "(1 0 0)"], "change_in_formation_energy_meV": [173, 88, 0, -94, -186], "mean_distance_from_O_to_its_1_nearest_Si_Å": [1.602, 1.601, 1.601, 1.601, 1.601]}}, "uniaxial_stress_along_[1 1 0]_unless_another_is_named": {"strain_%": [-1.0, 0.0, 1.0], "stress_GPa": [-1.62, 0.0, 1.55], "volume_change_per_unit_strain": 0.62, "band_gap_eV": [0.99, 1.096, 1.006], "charge_0": {"direction": ["[0 1 1]", null, "[0 1 -1]"], "change_in_formation_energy_meV": [-4, 0, -93], "mean_distance_from_O_to_its_1_nearest_Si_Å": [1.601, 1.601, 1.6]}}}, "run_times": ["HSE06 relaxation and search for lower states of the perfect supercell, in the DFT code (256 atoms): 78 s on one H200.", "HSE06 relaxation and search for lower states, in the DFT code (257 atoms): 93 s on one H200.", "HSE06 relaxations and searches for lower states under strain of the perfect supercell, in the DFT code, 4 runs (256 atoms): 139 to 271 s each on one H200.", "HSE06 relaxations and searches for lower states under strain of the perfect supercell, in the DFT code (256 atoms): 152 s on one H100.", "HSE06 relaxations and searches for lower states under strain, in the DFT code (257 atoms): 713 s on one H100.", "DD-r²SCAN relaxation and search for lower states of the perfect supercell, in the DFT code (256 atoms): 102 s on one H200.", "DD-r²SCAN relaxation and search for lower states, in the DFT code (257 atoms): 121 s on one H100.", "r²SCAN relaxation and search for lower states of the perfect supercell, in the DFT code (256 atoms): 176 s on 32 vCPUs (AMD EPYC).", "r²SCAN relaxation and search for lower states, in the DFT code (257 atoms): 218 s on 32 vCPUs (AMD EPYC)."]}